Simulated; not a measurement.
{"formula": "V3Mn8Al", "space_group": "P3m1", "property": "orbital make-up of the electronic states", "method": {"name": "r²SCAN, with Löwdin's projections of the states", "program": "our DFT code", "known_error": "In our tests on 61 crystals, our DFT code and VASP agreed within 0.05 eV on a centre and 1 point on a share nine times in ten, but another choice of orbitals often changes a share by 10 to 60% of itself, and typically moves a centre by 0.1 eV, or by 0.3 for an early metal's d and 0.7 for a metal's p."}, "notes": ["Our DFT code projects the states on free atoms' orbitals, made orthogonal by Löwdin's method, and our own script averages over energy, so counts and shares are approximate.", "A shell's centre is the mean energy of the middle 80% of its filled states, over all its element's atoms, and its marks are the means around their 10% and 90% points. Its count includes its share of the bonds, so a formally empty shell has one too.", "Energies are from the Fermi level, and states are counted down to −12 eV, or −17 for V 3d and Al 3p. A shell may have gaps between its marks, so its centre is a mean and needn't be a level. Weight in a distant band can pull a mark far out, and the centre too.", "Densities of states are of both spins, and are converged to about 5%, except beside narrow peaks and in dips. Those at the Fermi level are averaged over about 0.1 eV, so beside a steep edge they take in its tail.", "The rest of the states lies in shells that aren't named, such as most elements' outer s, or in no orbital, as between the atoms. Most metals' empty p shells aren't projected on, so their neighbours' counts and shares take in part of that weight.", "The remaining notes are on the crystal's structure and ground state.", "r²SCAN can give a metal moments that are too large, or that the real one lacks, and can choose the wrong order."], "values": {"filled_shells": {"V 3d": {"electrons_per_atom": 3.9, "centre_eV": -1.76, "lower_mark_eV": -3.8, "upper_mark_eV": -0.4}, "Mn 3d": {"electrons_per_atom": 5.8, "centre_eV": -2.57, "lower_mark_eV": -4.2, "upper_mark_eV": -0.7}, "Al 3p": {"electrons_per_atom": 2.7, "centre_eV": -3.53, "lower_mark_eV": -5.8, "upper_mark_eV": -1.1}}, "states_at_the_fermi_level_per_eV_per_atom": 0.76, "mean_states_per_eV_per_atom_in_ranges_from_the_fermi_level": {"−1.5 to 0 eV": 1.05, "−0.3 to 0 eV": 0.84, "0 to 0.3 eV": 0.82, "0 to 1.5 eV": 1.04}, "shares_at_the_fermi_level_percent": {"Mn 3d": 55, "V 3d": 33, "Al 3p": 2, "the rest": 11}, "states_at_the_fermi_level_per_eV_per_atom_of_its_element": {"V 3d": 1.0, "Mn 3d": 0.63, "Al 3p": 0.14}}, "structure": {"cell": {"a": 4.902, "c": 7.6}, "sites": [["V", "1a", 0, 0, 0], ["V", "1a", 0, 0, 0.386], ["V", "1b", "1/3", "2/3", 0.5101], ["Mn", "1c", "2/3", "1/3", 0.4357], ["Mn", "1c", "2/3", "1/3", 0.9396], ["Mn", "3d", 0.4933, 0.5067, 0.1897], ["Mn", "3d", 0.8388, 0.1612, 0.688], ["Al", "1b", "1/3", "2/3", 0.8774]], "relaxed_in": "r²SCAN", "starting_structure": "a guess, made by putting other elements into another crystal's structure, and relaxing or resizing it with learned potentials"}, "ground_state": {"method": "r²SCAN", "program": "our DFT code", "energy_above_hull_meV_per_atom": 242, "magnetic_order": "ferrimagnetic"}, "notes_on_the_results": {"notes": ["Within 1.5 eV of the Fermi level the density of states, per eV and atom and averaged over about 0.1 eV, is highest (1.38) at +1.25 eV. Within 1.5 eV of the Fermi level it is lowest (0.73) at +0.05 eV."]}, "run_times": {"this_property": ["Our DFT code, r²SCAN single point with density of states (12 atoms, 405 k-points, 2,304-point k-mesh for the density of states, spin-polarised): 76 s on 16 vCPUs (AMD EPYC)."]}}